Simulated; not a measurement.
{"series": "Adsorption of AlCl3 on monoclinic ZrO₂(-111)", "what_changes": "how the surface is ended", "about": "These values are gathered from the members' own records, and the series may have further members that aren't given here. A pair of members is compared in the methods that have both. The methods disagree on it if two put it in opposite orders, each by more than any stated margin, and it's otherwise too close to tell if one is within that margin. Signs are counted likewise. A percentage is null where the mean size is within the margin. Agreement between methods doesn't show that they're right.", "quantities": [{"quantity": "adsorption energy, in eV", "methods_and_checks": ["Plane-wave PAW DFT, with one adsorbate in a periodic slab's cell. A learned potential proposed the poses, r²SCAN+rVV10 relaxed the best, and the other functionals took its lowest structure, which they relaxed again on metals and left as it was elsewhere, so another form may be lower in them. Each value is for the lowest structure found in which the adsorbate stays whole, counted from the clean slab and the free adsorbate, and is negative for binding. A member that reacted in every start, or in effect in its lowest structure, is missing. Reactions weren't searched for and no barrier was calculated, so a member with no remark on a lower product may be only metastable too. Members can also differ in their cell, as each one's coverage shows, and unlike surfaces in their slab's thickness and in how fully they're ended."], "members": [{"member": "bare monoclinic ZrO₂(-111)", "note": "0.8 per nm²; Al bonded to the surface's O at 1.74 Å; counted from the monomer, though its vapour can be largely dimers; the search also met a lower product of a reaction, at -3.55 eV in r²SCAN+rVV10; its class is unchecked against measurements", "r²SCAN+rVV10": -3.5, "rev-vdW-DF2": -3.09, "RPBE-D3": -2.88, "HSE06-D3": -3.73, "ωB97M-V": -3.61}, {"member": "fluorinated monoclinic ZrO₂(-111), with 18.0 F per nm²", "note": "0.8 per nm²; Cl bonded to the surface's Zr at 2.72 Å, with 2 Zr–O and 1 Zr–F bonds of the slab opened; counted from a metastable form of the clean slab; counted from the monomer, though its vapour can be largely dimers; its class is unchecked against measurements", "r²SCAN+rVV10": -1.48, "rev-vdW-DF2": -1.12, "RPBE-D3": -0.84, "HSE06-D3": -1.5, "ωB97M-V": -1.52}, {"member": "hydroxylated monoclinic ZrO₂(-111), with 4.5 bridging OH per nm²", "note": "0.8 per nm²; Cl bonded to the surface's Zr at 2.70 Å, hydrogen-bonded, with 1 Zr–O bond of the slab opened; counted from the monomer, though its vapour can be largely dimers; its class is unchecked against measurements", "r²SCAN+rVV10": -3.71, "rev-vdW-DF2": -3.27, "RPBE-D3": -3.01, "HSE06-D3": -4.07, "ωB97M-V": -3.81}, {"member": "hydroxylated monoclinic ZrO₂(-111), with 2.3 terminal OH, 2.3 bridging OH and 2.3 H₂O per nm²", "note": "0.8 per nm²; Cl bonded to the surface's Zr at 2.71 Å, hydrogen-bonded, with 1 Zr–O bond of the slab opened; counted from the monomer, though its vapour can be largely dimers; its class is unchecked against measurements; its own record has a doubt", "r²SCAN+rVV10": -3.46, "rev-vdW-DF2": -2.99, "RPBE-D3": -2.68, "HSE06-D3": -3.73, "ωB97M-V": -3.52}], "agreement": {"margin": 0.05, "all methods": {"on_each_member's_sign": {"agree": 4, "disagree": 0}, "on_each_pair's_order": {"agree": 5, "disagree": 0, "too_close_to_tell": 1}}, "rev-vdW-DF2 against r²SCAN+rVV10": {"on_each_member's_sign": {"agree": 4, "disagree": 0}, "on_each_pair's_order": {"agree": 5, "disagree": 0, "too_close_to_tell": 1}, "mean_difference": 0.42, "mean_absolute_difference_as_percent_of_the_mean_size": 13.8, "mean_absolute_difference_in_changes_between_members_as_percent_of_their_mean_size": 5.3}, "RPBE-D3 against r²SCAN+rVV10": {"on_each_member's_sign": {"agree": 4, "disagree": 0}, "on_each_pair's_order": {"agree": 5, "disagree": 0, "too_close_to_tell": 1}, "mean_difference": 0.685, "mean_absolute_difference_as_percent_of_the_mean_size": 22.6, "mean_absolute_difference_in_changes_between_members_as_percent_of_their_mean_size": 8.0}, "HSE06-D3 against r²SCAN+rVV10": {"on_each_member's_sign": {"agree": 4, "disagree": 0}, "on_each_pair's_order": {"agree": 5, "disagree": 0, "too_close_to_tell": 1}, "mean_difference": -0.22, "mean_absolute_difference_as_percent_of_the_mean_size": 7.2, "mean_absolute_difference_in_changes_between_members_as_percent_of_their_mean_size": 15.8}, "ωB97M-V against r²SCAN+rVV10": {"on_each_member's_sign": {"agree": 4, "disagree": 0}, "on_each_pair's_order": {"agree": 5, "disagree": 0, "too_close_to_tell": 1}, "mean_difference": -0.0775, "mean_absolute_difference_as_percent_of_the_mean_size": 2.6, "mean_absolute_difference_in_changes_between_members_as_percent_of_their_mean_size": 3.7}}}]}